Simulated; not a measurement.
{"subject": "a clean grain boundary", "material": "Si (diamond)", "boundary": "Σ11 (113)[1-10] symmetric tilt boundary", "method": "Plane-wave PAW DFT in our DFT code, at 0 K, without vibrations or spin–orbit coupling. The cell is a periodic bicrystal of 80 atoms, with two equivalent boundaries about 17 Å apart. r²SCAN relaxed its atoms (to 0.01 eV/Å, from a shaken start in place of the program's test for saddles) and its third vector, with the other two held at r²SCAN's bulk lattice. The boundary's energy is the bicrystal's excess over the perfect crystal, on the same k-points in the plane. The work of separation is the energy to part one boundary into two faces in the same repeat, so it has no plastic work and no larger reconstruction. The faces are as the cut leaves them, and may keep part of the boundary. r²SCAN relaxed the faces on a coarser mesh, and their energy is on the bicrystal's. The values in HSE06 and PBEsol are single points on r²SCAN's structures, scaled evenly to each method's own bulk volume. The bicrystal's mesh has 9 k-points (6 in HSE06), a Gaussian smearing of 0.01 eV is extrapolated to none, and the smooth cutoff's middle is 450 eV in r²SCAN, 300 eV in HSE06 and 450 eV in PBEsol. The search for lower electronic states was on for these energies.", "search": "Potentials only proposed the structures. 7,319 trials, many with annealing, varied the grains' slide and the boundary's number of atoms, in repeats of up to 5 coincidence cells. Most ran on Tersoff's and Kumagai's potentials for silicon, scaled to this lattice, and the learned potential PET-MAD ranked the best. The first two searches, which were independent, ended on the same energy. r²SCAN relaxed 2 candidates, and this is the lowest that ended soundly, or the simplest within 0.003 J/m² plus 0.7% of it. The cut is the weakest that the potential found among 41 flat and wavy ones, with the two weakest compared in r²SCAN.", "lab_check": "Our energies of semiconductors' boundaries have no lab check, as we found no usable measurement in Si or Ge.", "our_tests": "These are of samples from all our crystals. Of 62 boundaries searched again, about three times as long and from other seeds, 4 fell by 3 to 5% in energy and no other by over 1%. In 30, grains 1.7 times as thick changed the energy by 1.3% on average (at most 6.5%), and the excess volume by 0.03 Å (10% of its mean). Relaxing 13 again, with no symmetry and the program's own tolerances and test for saddles, left 12 within 0.5%, while one grain of the other transformed. On six, VASP's r²SCAN was within 3% of our DFT code's in the work of separation, and in the energy within 4%, or 0.003 J/m² for a twin of 0.02.", "doubts": ["Its work of separation is an upper bound, as a larger repeat or a further search may find a weaker cut."], "geometry": {"relation": "The upper grain is the lower one turned by 180° about the boundary's normal.", "disorientation_deg": 50.5, "lower_grain's_directions": {"x": "[1-10]", "y": "[33-2]"}, "r²SCAN_lattice_constants_A": [5.444, 5.444, 5.444], "in_series": ["symmetric tilt about [1-10], at 50.5° (the tilt angle, which is 0° on (001))", "symmetric tilt about [11-2], at 63.0° (the tilt angle, which is 0° on (1-10))", "the misorientation of the (113) twin, on other planes through [1-10], at 0.0° (the plane's inclination to (113))"]}, "boundary_energy_J_m2": {"r²SCAN": 0.454, "HSE06": 0.425, "PBEsol": 0.368}, "work_of_separation_J_m2": {"r²SCAN": 2.76, "HSE06": 2.74, "PBEsol": 2.6}, "agreement": "The methods agree on the sign of the boundary's energy, and span 19% of r²SCAN's value. The methods agree on the sign of the work of separation, and span 6% of r²SCAN's value.", "in_the_RPA": {"method": "The RPA on r²SCAN's orbitals, structure and lattice, with a screening cutoff of 400 eV, beside r²SCAN on the same coarse mesh. Its convergence wasn't tested.", "mesh": [2, 2, 1], "boundary_energy_J_m2": {"RPA": 0.533, "r²SCAN": 0.431}}, "r²SCAN_form": {"about": "A bond joins atoms within 2.95 Å. An atom is disturbed if its nearest shells, of twelve or more atoms, lie, as a root mean square, over a tenth of the shortest bond from their places in either grain. A hole's radius is the distance from its middle to the nearest nucleus. Counts are for one boundary.", "excess_volume_A3_per_A2": 0.49, "repeat_in_coincidence_cells": 2, "repeat's_area_A2": 49.2, "the_boundary's_plane_is": "a mirror", "disturbed_atoms_per_nm2": 48.8, "net_bonds_missing_per_nm2": 0.0, "bonds_cut_in_separation_per_nm2": 8.1, "shortest_distances_A": {"bicrystal": {"Si–Si": 2.33}, "bulk": {"Si–Si": 2.36}}, "roomiest_hole's_radius_A": {"bicrystal": 3.09, "bulk": 2.36}}, "r²SCAN_sites": {"about": "The 12 most disturbed of the boundary's unlike sites, and then the bulk's.", "columns": ["element", "height_over_the_boundary_A", "in_each_repeat", "bonds", "shortest_bond_A", "mean_bond_A", "voronoi_volume_A3", "bader_charge_e"], "rows": [["Si", 0.0, 1, 4, 2.35, 2.38, 21.6, 0.01], ["Si", 0.0, 1, 4, 2.36, 2.37, 21.8, 0.02], ["Si", 0.0, 1, 4, 2.4, 2.42, 22.8, 0.03], ["Si", 0.0, 1, 4, 2.37, 2.38, 21.1, -0.03], ["Si", 1.84, 2, 4, 2.35, 2.39, 21.6, -0.01], ["Si", 1.83, 2, 4, 2.36, 2.4, 21.9, -0.02], ["Si", 2.0, 2, 4, 2.37, 2.4, 22.6, 0.0], ["Si", 2.02, 2, 4, 2.36, 2.38, 22.0, 0.0], ["Si", 3.76, 2, 4, 2.35, 2.37, 20.9, -0.01], ["Si", 3.8, 2, 4, 2.34, 2.36, 20.6, -0.01], ["Si", 3.23, 2, 4, 2.36, 2.38, 20.7, 0.03], ["Si", 3.32, 2, 4, 2.35, 2.37, 19.8, -0.01], ["Si", "bulk", null, 4, 2.36, 2.36, 20.2, 0.0]]}, "band_edges_eV": {"about": "The bicrystal's levels are of its sampled k-points alone, which can miss their extremes by tenths of an eV, and a level within about 0.05 eV of an edge can't be told from it. The grains' edges are the perfect crystal's, aligned by the potentials at the atoms in their middles, and where the grains differ, the edge nearer to midgap is taken, and their offset alone narrows the cell's gap. A level beyond its edge, or a gap wider than the crystal's, comes from that sampling or the thin grains, and means only that no level was found in the gap there.", "r²SCAN": {"gap": 1.0, "the_perfect_crystal's_gap": 0.8, "highest_filled_level_over_the_valence_edge": -0.08, "lowest_empty_level_over_the_conduction_edge": 0.12}, "HSE06": {"gap": 1.32, "the_perfect_crystal's_gap": 1.14, "highest_filled_level_over_the_valence_edge": -0.08, "lowest_empty_level_over_the_conduction_edge": 0.1}, "PBEsol": {"gap": 0.71, "the_perfect_crystal's_gap": 0.5, "highest_filled_level_over_the_valence_edge": -0.08, "lowest_empty_level_over_the_conduction_edge": 0.13}}, "r²SCAN_other_forms": [{"repeat_in_coincidence_cells": 2, "boundary_energy_J_m2": 0.473, "excess_volume_A3_per_A2": 0.46}], "r²SCAN_structure": {"about": "The relaxed bicrystal, in Cartesian Å. One boundary lies at z = 16.91, and the other at about 0.", "cell": [[7.699, 0.0, 0.0], [1.925, 6.384, 0.0], [0.0, 0.0, 33.812]], "atoms": ["Si 4.80 5.79 0.00", "Si 2.80 4.47 0.00", "Si 8.70 6.03 0.00", "Si 6.86 4.53 0.00", "Si 2.20 3.11 1.83", "Si 7.44 3.18 1.84", "Si 2.82 0.79 2.00", "Si 6.79 0.90 2.02", "Si 4.82 0.35 3.23", "Si 0.94 0.20 3.32", "Si 6.81 4.40 3.76", "Si 2.82 4.29 3.80", "Si 4.84 3.76 4.91", "Si 8.64 3.79 5.10", "Si 4.82 1.44 5.31", "Si 0.95 1.43 5.36", "Si 2.90 0.88 6.56", "Si 6.72 0.85 6.59", "Si 4.82 4.94 6.98", "Si 8.66 4.94 7.12", "Si 2.92 4.36 8.27", "Si 6.71 4.36 8.29", "Si 2.92 2.03 8.62", "Si 6.70 2.03 8.63", "Si 0.97 1.45 9.79", "Si 4.80 1.45 9.92", "Si 2.91 5.53 10.32", "Si 6.72 5.51 10.35", "Si 8.68 4.95 11.55", "Si 4.80 4.94 11.59", "Si 0.98 2.60 11.81", "Si 4.79 2.62 11.99", "Si 6.80 2.10 13.11", "Si 2.81 1.98 13.15", "Si 8.68 6.18 13.59", "Si 4.81 6.03 13.68", "Si 2.83 5.48 14.88", "Si 6.80 5.59 14.91", "Si 2.18 3.20 15.07", "Si 7.42 3.27 15.08", "Si 6.83 1.91 16.91", "Si 0.92 0.35 16.91", "Si 4.83 0.60 16.91", "Si 2.76 1.85 16.91", "Si 7.42 3.27 18.74", "Si 2.18 3.20 18.75", "Si 6.80 5.59 18.90", "Si 2.83 5.48 18.93", "Si 4.81 6.03 20.13", "Si 8.68 6.18 20.22", "Si 2.81 1.98 20.66", "Si 6.80 2.10 20.70", "Si 4.79 2.62 21.82", "Si 0.98 2.60 22.01", "Si 4.80 4.94 22.22", "Si 8.68 4.95 22.27", "Si 6.72 5.51 23.47", "Si 2.91 5.53 23.49", "Si 4.80 1.45 23.89", "Si 0.97 1.45 24.03", "Si 6.70 2.03 25.18", "Si 2.92 2.03 25.19", "Si 6.71 4.36 25.53", "Si 2.92 4.36 25.54", "Si 8.66 4.94 26.69", "Si 4.82 4.94 26.83", "Si 6.72 0.85 27.22", "Si 2.90 0.88 27.25", "Si 0.95 1.43 28.45", "Si 4.82 1.44 28.50", "Si 8.64 3.79 28.71", "Si 4.84 3.76 28.90", "Si 2.82 4.29 30.01", "Si 6.81 4.40 30.06", "Si 0.94 0.20 30.49", "Si 4.82 0.35 30.58", "Si 6.79 0.90 31.79", "Si 2.82 0.79 31.82", "Si 7.44 3.18 31.97", "Si 2.20 3.11 31.98"]}, "run_times": ["search for the boundary's low forms, on Tersoff's potential for silicon (in LAMMPS) and the learned potential PET-MAD, 3 runs: 1,202 to 1,579 s each on 16 vCPUs (AMD EPYC).", "search for the boundary's low forms, on Kumagai's potential for silicon (in LAMMPS) and the learned potential PET-MAD, 2 runs: 1,243 to 1,434 s each on 16 vCPUs (AMD EPYC, Intel Xeon).", "r²SCAN relaxation of the bulk, in our DFT code (2 atoms): 4 s on 16 vCPUs (AMD EPYC).", "r²SCAN relaxation of one form of the boundary, with single points of it and of the perfect crystal, in our DFT code, 2 runs (80 atoms): 28 to 30 s each on 16 vCPUs (AMD EPYC).", "search for the boundary's lowest vacancy and self-interstitial, on the search's potentials (240 atoms): 119 s on 16 vCPUs (AMD EPYC).", "r²SCAN relaxation of the boundary's supercell, in our DFT code, 2 runs (240 atoms): 23 to 38 s each on 16 vCPUs (AMD EPYC).", "search for the weakest cut, on the learned potential PET-MAD (80 atoms): 51 s on 16 vCPUs (Intel Xeon).", "r²SCAN relaxation and single point of the cleaved cell, in our DFT code, 2 runs (80 atoms): 75 to 91 s each on 16 vCPUs (AMD EPYC).", "r²SCAN single points of the bicrystal and the perfect crystal, in our DFT code, 2 runs (80 atoms): 40 to 60 s each on 16 vCPUs (AMD EPYC).", "HSE06 relaxation of the bulk, in our DFT code (2 atoms): 17 s on 16 vCPUs (AMD EPYC).", "HSE06 single points of the bicrystal and the perfect crystal, in our DFT code (80 atoms): 29 s on one H200.", "HSE06 single point of the cleaved cell, in our DFT code (80 atoms): 23 s on one H200.", "PBEsol relaxation of the bulk, in our DFT code (2 atoms): 4 s on 16 vCPUs (AMD EPYC).", "PBEsol single points of the bicrystal and the perfect crystal, in our DFT code (80 atoms): 31 s on 16 vCPUs (AMD EPYC).", "PBEsol single point of the cleaved cell, in our DFT code (80 atoms): 45 s on 16 vCPUs (AMD EPYC).", "r²SCAN and RPA single points of the bicrystal and the perfect crystal, in our DFT code (80 atoms): 234 s on one H200."]}